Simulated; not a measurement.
{"series": "The size of an interstitial Pt in crystals with a gap, at the charge 0", "what_changes": "the host", "about": "These values are gathered from the members' own records, and the series may have further members that aren't given here. A pair of members is compared in the methods that have both. The methods disagree on it if two put it in opposite orders, each by more than any stated margin, and it's otherwise too close to tell if one is within that margin. Signs are counted likewise. A percentage is null where the mean size is within the margin. Agreement between methods doesn't show that they're right.", "quantities": [{"quantity": "the relaxation volume, in Å³", "methods_and_checks": ["Plane-wave PAW DFT, from supercells' stresses, with each method on its own lattice. Against measurements, and as a share of their mean size, HSE06 missed the volumes of 12 dopants in Si, Ge, GaAs and diamond by 20% on average, the pressure shifts of 16 levels in Si, Ge, GaAs and InP by 19%, and the traceless dipoles of 6 defects in Si and diamond by 26%, with every clear sign right. Most of those levels' shifts are largely the band's own. No other host was checked, and so no oxide or nitride."], "members": [{"member": "4H-SiC", "HSE06": 21.6, "DD-r²SCAN": 21.9, "r²SCAN": 22.3}, {"member": "silicon", "HSE06": 13.7, "DD-r²SCAN": 13.9, "r²SCAN": 14.0}, {"member": "wurtzite GaN", "HSE06": 22.8, "DD-r²SCAN": 22.5, "r²SCAN": 23.1}, {"member": "zinc-blende GaAs", "HSE06": 16.7, "DD-r²SCAN": 17.1, "r²SCAN": 17.5}, {"member": "α-Al2O3", "DD-r²SCAN": 23.8, "r²SCAN": 25.3}, {"member": "α-quartz", "note": "This volume may depend on the supercell."}, {"member": "β-Si3N4", "HSE06": 3.4, "DD-r²SCAN": 3.5, "r²SCAN": 3.7}]}]}